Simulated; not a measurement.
{"formula": "Ba6ZnRu2O12", "space_group": "C2/m", "property": "magnetic ground state among collinear orders", "method": {"name": "r²SCAN", "program": "dft", "known_error": "On insulators without a U in our tests, it told rightly whether a magnet has a net moment or is an antiferromagnet in 124 of 135, missed measured ordered moments by 0.4 μB on average, and gave an order to 9 of 22 that really have none. Its competing phases and elements may have used one too. Put on one zero, their energies agreed within 0.13 meV per atom in nine of ten, but about one magnetic run in fifty ended in another state."}, "notes": ["The moments are spins alone, and a site's is that within a sphere whose radius is about 0.4 of its atom's shortest bond. That holds only a third to three quarters of a 4d or 5d ion's spin.", "A label such as O3 counts that element's sites, in the structure's order."], "caution": "Some of these results are doubtful; see the notes after them.", "structure": {"cell": {"a": 17.32, "b": 5.772, "c": 7.17, "beta": 113.69}, "sites": [["Ba", "4i", 0.1146, 0, 0.7084], ["Ba", "4i", 0.2102, 0, 0.2874], ["Ba", "4i", 0.4523, 0, 0.7168], ["Zn", "2a", 0, 0, 0], ["Ru", "4i", 0.3319, 0, 0.0011], ["O", "4e", 0.25, 0.25, 0], ["O", "4i", 0.0513, 0, 0.3056], ["O", "4i", 0.2804, 0, 0.6978], ["O", "4i", 0.3807, 0, 0.304], ["O", "8j", 0.0904, 0.2678, 0.9992]], "relaxed_in": "r²SCAN", "starting_structure": "a guess, made by putting other elements into another crystal's structure, and relaxing or resizing it with learned potentials"}, "values": {"magnetic_order": "antiferromagnetic", "kind_of_order_is_decided_in_this_method": true, "net_moment_μB_per_formula_unit": 0.0, "site_moments_μB": {"Ru": [1.44, -1.44], "O3": [0.11, -0.11], "O4": [0.12, -0.12], "O5": [0.16, -0.16]}, "list_of_orders": [{"order": "spins opposed in all of the Ru–Ru pairs at 4.08 Å, 1/3 at 5.80 Å, 2/3 at 7.16 Å and none at 7.18 Å", "energy_meV_per_magnetic_atom": -71}, {"order": "the ground state's order (spins opposed in all of the Ru–Ru pairs at 4.08 Å, 1/3 at 5.80 Å, 1/3 at 7.16 Å and all at 7.18 Å)", "energy_meV_per_magnetic_atom": -71}, {"order": "spins opposed in all of the Ru–Ru pairs at 4.08 Å, none at 5.80 Å, none at 7.16 Å and all at 7.18 Å", "energy_meV_per_magnetic_atom": -69}, {"order": "spins opposed in all of the Ru–Ru pairs at 4.08 Å, none at 5.80 Å, all at 7.16 Å and none at 7.18 Å", "energy_meV_per_magnetic_atom": -69}, {"order": "parallel spins", "energy_meV_per_magnetic_atom": 0}]}, "ground_state": {"method": "r²SCAN", "program": "dft", "energy_above_hull_meV_per_atom": 0}, "notes_on_the_results": {"notes": ["By their coarse meshes of k-points, the list's energies can be several meV off.", "Spins are opposed in all of the Ru–Ru pairs at 4.04 Å and in none at 5.77 Å. The spins form alternating (100) layers, 2.6 to 5.3 Å apart. The pairs that O bridges at over 140° are Ru–O–Ru at 4.04 Å (180°), all opposed.", "This is the lowest state found from 13 collinear starts. The list's distances and energies, per Ru, are from rougher runs with fewer k-points, on the structure relaxed from parallel spins. With the two compared states relaxed and with the full k-points, this state lies 78 meV per Ru below parallel spins. The order that is lowest in the list has no final run to set against this one, so the pattern of the opposed spins is in doubt. The list leaves out further states, from −41 up.", "Without a U, the gap in r²SCAN of a compound with moments on an open d shell can be several times too narrow.", "The ground state leaves out spin–orbit coupling, which is strong on Ru, and can change or remove the moments, and with them the order and any gap."]}}